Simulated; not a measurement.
{"formula": "BaNiCuAl5", "space_group": "Imm2", "property": "orbital make-up of the electronic states", "method": {"name": "r²SCAN, with Löwdin's projections of the states", "program": "our DFT code", "known_error": "In our tests on 61 crystals, our DFT code and VASP agreed within 0.05 eV on a centre and 1 point on a share nine times in ten, but another choice of orbitals often changes a share by 10 to 60% of itself, and typically moves a centre by 0.1 eV, or by 0.3 for an early metal's d and 0.7 for a metal's p."}, "notes": ["Our DFT code projects the states on free atoms' orbitals, made orthogonal by Löwdin's method, and our own script averages over energy, so counts and shares are approximate.", "A shell's centre is the mean energy of the middle 80% of its filled states, over all its element's atoms, and its marks are the means around their 10% and 90% points. Its count includes its share of the bonds, so a formally empty shell has one too.", "Energies are from the Fermi level, and states are counted down to −12 eV, or −17 for Ba 5p and Al 3p. A shell may have gaps between its marks, so its centre is a mean and needn't be a level. Weight in a distant band can pull a mark far out, and the centre too.", "Densities of states are of both spins, and are converged to about 5%, except beside narrow peaks and in dips. Those at the Fermi level are averaged over about 0.1 eV, so beside a steep edge they take in its tail.", "The rest of the states lies in shells that aren't named, such as most elements' outer s, or in no orbital, as between the atoms. Most metals' empty p shells aren't projected on, so their neighbours' counts and shares take in part of that weight.", "The empty d shell of Ba is projected on for the shares, and not for the counts.", "The d shell of Ba is wide enough to take in part of the neighbours' states, so its weight at the Fermi level can be too high.", "These states are calculated without spin–orbit coupling, which would split Ba 5p."], "values": {"filled_shells": {"Ba 5p": {"electrons_per_atom": 5.9, "centre_eV": -13.24, "lower_mark_eV": -13.4, "upper_mark_eV": -11.5}, "Ni 3d": {"electrons_per_atom": 8.9, "centre_eV": -2.33, "lower_mark_eV": -3.4, "upper_mark_eV": -1.2}, "Cu 3d": {"electrons_per_atom": 9.7, "centre_eV": -4.06, "lower_mark_eV": -4.8, "upper_mark_eV": -3.1}, "Al 3p": {"electrons_per_atom": 2.4, "centre_eV": -3.26, "lower_mark_eV": -7.6, "upper_mark_eV": -0.7}}, "states_at_the_fermi_level_per_eV_per_atom": 0.29, "mean_states_per_eV_per_atom_in_ranges_from_the_fermi_level": {"−1.5 to 0 eV": 0.49, "−0.3 to 0 eV": 0.3, "0 to 0.3 eV": 0.29, "0 to 1.5 eV": 0.26}, "shares_at_the_fermi_level_percent": {"Al 3p": 54, "Ba 5d": 14, "Ni 3d": 13, "Cu 3d": 3, "the rest": 16}, "states_at_the_fermi_level_per_eV_per_atom_of_its_element": {"Ba 5d": 0.32, "Ni 3d": 0.31, "Cu 3d": 0.07, "Al 3p": 0.25}}, "structure": {"cell": {"a": 4.083, "b": 7.182, "c": 10.088}, "sites": [["Ba", "2a", 0, 0, 0], ["Ni", "2b", 0, 0.5, 0.2269], ["Cu", "2b", 0, 0.5, 0.7666], ["Al", "2b", 0, 0.5, 1.0008], ["Al", "4d", 0, 0.1905, 0.3352], ["Al", "4d", 0, 0.1815, 0.6648]], "relaxed_in": "r²SCAN", "starting_structure": "a guess, made by putting other elements into a known structure and scaling its cell"}, "ground_state": {"method": "r²SCAN", "program": "our DFT code", "energy_above_hull_meV_per_atom": 21, "magnetic_order": "none"}, "notes_on_the_results": {"notes": ["Within 1.5 eV of the Fermi level the density of states, per eV and atom and averaged over about 0.1 eV, is highest (0.80) at the lower end of that range. Within 1.5 eV of the Fermi level it is lowest (0.19) at +1.20 eV."]}, "run_times": {"this_property": ["Our DFT code, r²SCAN single point with density of states, 2 runs (8 atoms, 10×10×10 k-mesh, 19×19×19 k-mesh for the density of states): 71 to 97 s each on 16 vCPUs (AMD EPYC).", "Of these, the runs added for the analysis of the shells (methods run: r²SCAN) used 19 vCPU-minutes.", "Of these, the runs added for the analysis of the Fermi level (methods run: r²SCAN) used 26 vCPU-minutes.", "A calculation may also rest on runs that weren't added for it."]}}